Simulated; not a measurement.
{"series": "Selective deposition: each precursor on a layer of SiMe₂(nOct)(NMe₂) [(dimethylamino)dimethyl(octyl)silane] on bare Mo(110)", "what_changes": "the precursor", "about": "These values are gathered from the members' own records, and the series may have further members that aren't given here. A pair of members is compared in the methods that have both. The methods disagree on it if two put it in opposite orders, each by more than any stated margin, and it's otherwise too close to tell if one is within that margin. Signs are counted likewise. A percentage is null where the mean size is within the margin. Agreement between methods doesn't show that they're right.", "quantities": [{"quantity": "the whole precursor's adsorption energy on the full layer, in eV", "methods_and_checks": ["Plane-wave PAW DFT on slabs in the DFT code. Learned potentials proposed the structures, r²SCAN+rVV10 converged them, and any other method is a single point on those. Energies have no zero-point terms. Each member has the fastest of its searched reactions, by transition-state theory at 250 °C and 10 Pa, so the sort can change along the series. A product can fall back until its by-product leaves, or until a further step uses it up, which is assumed to take a second. An H atom that splits off an arriving molecule on a metal is assumed not to return. The layer is one packing in a small periodic cell, on an ideal slab, and a missing molecule repeats in every cell. A real layer has a range of gaps, and boundaries and dirt, and can spread aside to make room. A co-reactant can also change it, as by hydrolysing a silane's remaining ligands. So these numbers don't say whether a real film grows. No barrier in a layer has been checked against a measurement. Forty cases on layers were searched again, from another seed and with twice the effort. In r²SCAN+rVV10, 76 bound states moved by 0.06 eV on average (5% of the binding), and three were lower by 0.2 to 0.9 eV. 126 reactions' tops moved by 0.15 eV (13% of their mean distance from the gas's level): 12 were lower by 0.2 to 1.3 eV, and 14 higher by 0.2 to 1.0. So the fastest rate at 250 °C moved over a hundredfold on 17 of 75 faces. Both searches share their potentials and their rules for sites, and can miss the same path. These are calculated steps on ideal slabs, and no forecast of whether or where a film grows, even where the methods agree. A rule that we built on such steps called 22 of 50 published cases of selective deposition rightly (44%), where always saying “no selectivity” gets 25."], "members": [{"member": "Mo(CO)₆ [hexacarbonylmolybdenum]", "r²SCAN+rVV10": -0.55, "rev-vdW-DF2": -0.48, "optB88-vdW": -0.77}, {"member": "MoCl₅ [molybdenum pentachloride]", "note": "It's held by a transfer of charge, with no bond, and so this depends on its coverage.", "r²SCAN+rVV10": -2.42, "rev-vdW-DF2": -2.0, "optB88-vdW": -2.34}]}, {"quantity": "the energy of the fastest reaction's top on the full layer, from the reactants, in eV", "methods_and_checks": ["Plane-wave PAW DFT on slabs in the DFT code. Learned potentials proposed the structures, r²SCAN+rVV10 converged them, and any other method is a single point on those. Energies have no zero-point terms. Each member has the fastest of its searched reactions, by transition-state theory at 250 °C and 10 Pa, so the sort can change along the series. A product can fall back until its by-product leaves, or until a further step uses it up, which is assumed to take a second. An H atom that splits off an arriving molecule on a metal is assumed not to return. The layer is one packing in a small periodic cell, on an ideal slab, and a missing molecule repeats in every cell. A real layer has a range of gaps, and boundaries and dirt, and can spread aside to make room. A co-reactant can also change it, as by hydrolysing a silane's remaining ligands. So these numbers don't say whether a real film grows. No barrier in a layer has been checked against a measurement. Forty cases on layers were searched again, from another seed and with twice the effort. In r²SCAN+rVV10, 76 bound states moved by 0.06 eV on average (5% of the binding), and three were lower by 0.2 to 0.9 eV. 126 reactions' tops moved by 0.15 eV (13% of their mean distance from the gas's level): 12 were lower by 0.2 to 1.3 eV, and 14 higher by 0.2 to 1.0. So the fastest rate at 250 °C moved over a hundredfold on 17 of 75 faces. Both searches share their potentials and their rules for sites, and can miss the same path. These are calculated steps on ideal slabs, and no forecast of whether or where a film grows, even where the methods agree. A rule that we built on such steps called 22 of 50 published cases of selective deposition rightly (44%), where always saying “no selectivity” gets 25."], "members": [{"member": "Mo(CO)₆ [hexacarbonylmolybdenum]", "note": "[C₁₂H₂₈NSi]* + Mo(CO)₆ → [C₁₂H₂₈NSi]Mo(CO)₅* + CO, where the inhibitor's group is in square brackets. Its top is a constrained structure, and no saddle.", "r²SCAN+rVV10": 1.19, "rev-vdW-DF2": 1.25, "optB88-vdW": 0.92}, {"member": "MoCl₅ [molybdenum pentachloride]", "note": "MoCl₅ → MoCl₄* + Cl*. Its top is a constrained structure, and no saddle. Its product has a MoCl₄ with no bond to the face or the layer. Whether that would stay wasn't calculated.", "r²SCAN+rVV10": -1.17, "rev-vdW-DF2": -0.45, "optB88-vdW": -0.71}]}, {"quantity": "the energy of the fastest reaction's top on the layer with one molecule missing, from the reactants, in eV", "methods_and_checks": ["Plane-wave PAW DFT on slabs in the DFT code. Learned potentials proposed the structures, r²SCAN+rVV10 converged them, and any other method is a single point on those. Energies have no zero-point terms. Each member has the fastest of its searched reactions, by transition-state theory at 250 °C and 10 Pa, so the sort can change along the series. A product can fall back until its by-product leaves, or until a further step uses it up, which is assumed to take a second. An H atom that splits off an arriving molecule on a metal is assumed not to return. The layer is one packing in a small periodic cell, on an ideal slab, and a missing molecule repeats in every cell. A real layer has a range of gaps, and boundaries and dirt, and can spread aside to make room. A co-reactant can also change it, as by hydrolysing a silane's remaining ligands. So these numbers don't say whether a real film grows. No barrier in a layer has been checked against a measurement. Forty cases on layers were searched again, from another seed and with twice the effort. In r²SCAN+rVV10, 76 bound states moved by 0.06 eV on average (5% of the binding), and three were lower by 0.2 to 0.9 eV. 126 reactions' tops moved by 0.15 eV (13% of their mean distance from the gas's level): 12 were lower by 0.2 to 1.3 eV, and 14 higher by 0.2 to 1.0. So the fastest rate at 250 °C moved over a hundredfold on 17 of 75 faces. Both searches share their potentials and their rules for sites, and can miss the same path. These are calculated steps on ideal slabs, and no forecast of whether or where a film grows, even where the methods agree. A rule that we built on such steps called 22 of 50 published cases of selective deposition rightly (44%), where always saying “no selectivity” gets 25."], "members": [{"member": "Mo(CO)₆ [hexacarbonylmolybdenum]", "note": "[C₁₂H₂₈NSi]* + Mo(CO)₆ → [C₁₂H₂₈NSi]Mo(CO)₅* + CO, where the inhibitor's group is in square brackets.", "r²SCAN+rVV10": 0.83, "rev-vdW-DF2": 0.9, "optB88-vdW": 0.56}, {"member": "MoCl₅ [molybdenum pentachloride]", "note": "No further reaction was searched, since in the learned potential the precursor reacts freely with the face itself. The products of scission of its Mo–Cl bond didn't keep their bonds as DFT relaxed them."}]}, {"quantity": "the whole precursor's adsorption energy on the layer with one molecule missing, in eV", "methods_and_checks": ["Plane-wave PAW DFT on slabs in the DFT code. Learned potentials proposed the structures, r²SCAN+rVV10 converged them, and any other method is a single point on those. Energies have no zero-point terms. Each member has the fastest of its searched reactions, by transition-state theory at 250 °C and 10 Pa, so the sort can change along the series. A product can fall back until its by-product leaves, or until a further step uses it up, which is assumed to take a second. An H atom that splits off an arriving molecule on a metal is assumed not to return. The layer is one packing in a small periodic cell, on an ideal slab, and a missing molecule repeats in every cell. A real layer has a range of gaps, and boundaries and dirt, and can spread aside to make room. A co-reactant can also change it, as by hydrolysing a silane's remaining ligands. So these numbers don't say whether a real film grows. No barrier in a layer has been checked against a measurement. Forty cases on layers were searched again, from another seed and with twice the effort. In r²SCAN+rVV10, 76 bound states moved by 0.06 eV on average (5% of the binding), and three were lower by 0.2 to 0.9 eV. 126 reactions' tops moved by 0.15 eV (13% of their mean distance from the gas's level): 12 were lower by 0.2 to 1.3 eV, and 14 higher by 0.2 to 1.0. So the fastest rate at 250 °C moved over a hundredfold on 17 of 75 faces. Both searches share their potentials and their rules for sites, and can miss the same path. These are calculated steps on ideal slabs, and no forecast of whether or where a film grows, even where the methods agree. A rule that we built on such steps called 22 of 50 published cases of selective deposition rightly (44%), where always saying “no selectivity” gets 25."], "members": [{"member": "MoCl₅ [molybdenum pentachloride]", "r²SCAN+rVV10": -6.89, "rev-vdW-DF2": -6.35, "optB88-vdW": -6.38}]}]}